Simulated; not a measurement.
{"formula": "Ba4HfRu3O12", "space_group": "R-3m", "property": "infrared spectrum", "method": {"name": "r²SCAN, from the harmonic vibrations at Γ and the Born charges, with those charges from Berry phases, and with the electronic permittivity in PBEsol+U (U = 3.5 eV on Ru)", "program": "dft", "known_error": "In our tests of r²SCAN on 200 measured infrared and Raman lines of 41 crystals, half of the frequencies were within 1.6% and nine in ten within 7%, soft ones worst, but no intensity was compared with a measurement; none of those tests was on a magnet."}, "notes": ["By symmetry, the optical modes are 7A1g + 9Eg, seen in Raman spectra alone; 8A2u + 10Eu, seen in infrared spectra alone; and 2A1u + 2A2g, seen in neither.", "Only a few kinds of bond are examined in naming a mode's motion, so it may also stretch others.", "The magnetic order has less symmetry than the atoms, and the modes are averaged over its domains, so any splitting that it causes is left out.", "The lines are at their harmonic, transverse frequencies. Stability away from Γ wasn't calculated. Intensities are areas, averaged over directions and for a mole of the formula as it's written. A relative one has the largest as 100, and is null where symmetry forbids the line. Brackets give the direction of the field that is absorbed. Only the main shares of the kinetic energy are given.", "The values leave out spin–orbit coupling.", "The remaining notes are on the crystal's structure and ground state.", "The magnetic orders were compared without spin–orbit coupling, which is strong on Ru, and can change which is lowest.", "r²SCAN can choose the wrong magnetic order, or give one to a crystal that really has none."], "caution": "Some of these results are doubtful; see the notes after them.", "values": {"infrared_active_lines": 18, "strongest_line_cm-1": 510, "its_intensity_km_per_mol": 15367, "total_intensity_km_per_mol": 44981, "highest_polar_longitudinal_frequency_cm-1": 767, "lines": [{"frequency_cm-1": 70, "symmetry": "A2u (∥ c)", "relative_intensity": 3, "raman_active": false, "kinetic_energy": "Ba 71%, Ru 16%"}, {"frequency_cm-1": 80, "symmetry": "Eu (⊥ c)", "relative_intensity": 0, "raman_active": false, "kinetic_energy": "Ba 76%"}, {"frequency_cm-1": 82, "symmetry": "A1g", "relative_intensity": null, "raman_active": true, "kinetic_energy": "Ba 100%"}, {"frequency_cm-1": 82, "symmetry": "Eg", "relative_intensity": null, "raman_active": true, "kinetic_energy": "Ba 63%, O 23%"}, {"frequency_cm-1": 93, "symmetry": "A1g", "relative_intensity": null, "raman_active": true, "kinetic_energy": "Ba 99%"}, {"frequency_cm-1": 95, "symmetry": "A2u (∥ c)", "relative_intensity": 1, "raman_active": false, "kinetic_energy": "Ba 78%"}, {"frequency_cm-1": 102, "symmetry": "Eg", "relative_intensity": null, "raman_active": true, "kinetic_energy": "Ba 81%, O 16%"}, {"frequency_cm-1": 107, "symmetry": "A2g", "relative_intensity": null, "raman_active": false, "kinetic_energy": "O 100%"}, {"frequency_cm-1": 124, "symmetry": "Eu (⊥ c)", "relative_intensity": 6, "raman_active": false, "kinetic_energy": "Ba 57%, Ru 25%"}, {"frequency_cm-1": 126, "symmetry": "Eg", "relative_intensity": null, "raman_active": true, "kinetic_energy": "Ba 54%, O 38%"}, {"frequency_cm-1": 131, "symmetry": "Eu (⊥ c)", "relative_intensity": 0, "raman_active": false, "kinetic_energy": "O 35%, Ru 31%, Ba 21%"}, {"frequency_cm-1": 183, "symmetry": "A2u (∥ c)", "relative_intensity": 17, "raman_active": false, "kinetic_energy": "Hf 71%"}, {"frequency_cm-1": 194, "symmetry": "Eg", "relative_intensity": null, "raman_active": true, "kinetic_energy": "O 68%, Ru 30%"}, {"frequency_cm-1": 210, "symmetry": "Eu (⊥ c)", "relative_intensity": 14, "raman_active": false, "kinetic_energy": "Hf 52%, O 38%"}, {"frequency_cm-1": 216, "symmetry": "A1u", "relative_intensity": null, "raman_active": false, "kinetic_energy": "O 100%"}, {"frequency_cm-1": 223, "symmetry": "A2g", "relative_intensity": null, "raman_active": false, "kinetic_energy": "O 100%"}, {"frequency_cm-1": 246, "symmetry": "A1g", "relative_intensity": null, "raman_active": true, "kinetic_energy": "Ru 72%, O 28%"}, {"frequency_cm-1": 261, "symmetry": "Eu (⊥ c)", "relative_intensity": 0, "raman_active": false, "kinetic_energy": "O 66%, Ru 32%"}, {"frequency_cm-1": 263, "symmetry": "A2u (∥ c)", "relative_intensity": 62, "raman_active": false, "kinetic_energy": "O 73%, Ru 26%"}, {"frequency_cm-1": 283, "symmetry": "A1u", "relative_intensity": null, "raman_active": false, "kinetic_energy": "O 100%"}, {"frequency_cm-1": 298, "symmetry": "Eu (⊥ c)", "relative_intensity": 10, "raman_active": false, "kinetic_energy": "O 68%, Ru 32%"}, {"frequency_cm-1": 313, "symmetry": "Eg", "relative_intensity": null, "raman_active": true, "kinetic_energy": "O 71%, Ru 29%"}, {"frequency_cm-1": 342, "symmetry": "Eu (⊥ c)", "relative_intensity": 0, "raman_active": false, "kinetic_energy": "O 90%"}, {"frequency_cm-1": 348, "symmetry": "A2u (∥ c)", "relative_intensity": 3, "raman_active": false, "kinetic_energy": "Ru 57%, O 43%"}, {"frequency_cm-1": 361, "symmetry": "Eg", "relative_intensity": null, "raman_active": true, "kinetic_energy": "O 99%"}, {"frequency_cm-1": 381, "symmetry": "A1g", "relative_intensity": null, "raman_active": true, "kinetic_energy": "O 92%"}, {"frequency_cm-1": 417, "symmetry": "Eu (⊥ c)", "relative_intensity": 0, "raman_active": false, "kinetic_energy": "O 89%", "motion": "stretches Ru–O"}, {"frequency_cm-1": 432, "symmetry": "Eg", "relative_intensity": null, "raman_active": true, "kinetic_energy": "O 98%", "motion": "stretches Ru–O"}, {"frequency_cm-1": 436, "symmetry": "A2u (∥ c)", "relative_intensity": 3, "raman_active": false, "kinetic_energy": "O 57%, Ru 43%", "motion": "stretches Ru–O"}, {"frequency_cm-1": 455, "symmetry": "A1g", "relative_intensity": null, "raman_active": true, "kinetic_energy": "O 86%", "motion": "stretches Ru–O"}, {"frequency_cm-1": 510, "symmetry": "A2u (∥ c)", "relative_intensity": 100, "raman_active": false, "kinetic_energy": "O 88%", "motion": "stretches Ru–O"}, {"frequency_cm-1": 526, "symmetry": "Eg", "relative_intensity": null, "raman_active": true, "kinetic_energy": "O 88%", "motion": "stretches Ru–O"}, {"frequency_cm-1": 536, "symmetry": "Eu (⊥ c)", "relative_intensity": 56, "raman_active": false, "kinetic_energy": "O 81%, Ru 19%", "motion": "stretches Ru–O"}, {"frequency_cm-1": 574, "symmetry": "Eu (⊥ c)", "relative_intensity": 4, "raman_active": false, "kinetic_energy": "O 96%", "motion": "stretches Ru–O"}, {"frequency_cm-1": 606, "symmetry": "Eg", "relative_intensity": null, "raman_active": true, "kinetic_energy": "O 99%", "motion": "stretches Ru–O and Hf–O"}, {"frequency_cm-1": 631, "symmetry": "A2u (∥ c)", "relative_intensity": 12, "raman_active": false, "kinetic_energy": "O 98%", "motion": "stretches Ru–O"}, {"frequency_cm-1": 634, "symmetry": "A1g", "relative_intensity": null, "raman_active": true, "kinetic_energy": "O 96%", "motion": "stretches Ru–O"}, {"frequency_cm-1": 810, "symmetry": "A1g", "relative_intensity": null, "raman_active": true, "kinetic_energy": "O 98%", "motion": "stretches Ru–O and Hf–O"}]}, "structure": {"cell": {"a": 5.8, "c": 28.844}, "sites": [["Ba", "6c", 0, 0, 0.1288], ["Ba", "6c", 0, 0, 0.2867], ["Hf", "3a", 0, 0, 0], ["Ru", "3b", 0, 0, 0.5], ["Ru", "6c", 0, 0, 0.4125], ["O", "18h", 0.1553, 0.8447, 0.4555], ["O", "18h", 0.1641, 0.8359, 0.6259]], "relaxed_in": "r²SCAN", "starting_structure": "a guess, made by putting other elements into another crystal's structure, and relaxing or resizing it with learned potentials"}, "ground_state": {"method": "r²SCAN", "program": "dft", "energy_above_hull_meV_per_atom": 0, "magnetic_order": "antiferromagnetic", "kind_of_order_is_decided_in_this_method": false}, "notes_on_the_results": {"notes": ["HSE06 gave no electronic permittivity. The electrons, or their response, did not reach self-consistency. So PBEsol stood in for HSE06, with a U of 3.5 eV on Ru. In our tests PBEsol+U's value was 8 to 34% above HSE06's in seven magnets, and 81% in one with a narrow gap, so it doesn't compare well with another crystal's in HSE06.", "The Born charges, as means over directions and each element's atoms, are 2.86 for Ba, 11.10 for Hf, 3.46 for Ru and −2.75 for O. A line's dipole needn't follow from the mean Born charges, since their principal values run from 0.84 to 4.35 for Ba, from 7.59 to 18.13 for Hf, from 0.00 to 5.34 for Ru and from −9.30 to 0.49 for O.", "The remaining notes are on the crystal's structure and ground state.", "The magnetic order is undecided, since the states that were compared may fill their orbitals differently.", "Without a U, the gap in r²SCAN of a compound with moments on an open d shell can be several times too narrow."]}, "run_times": {"this_property": ["r²SCAN finite-difference Γ-point phonons with their ground state (40 atoms, 80 k-points, spin-polarised): 2.3 h on 16 vCPUs (Intel Xeon).", "r²SCAN single point with Berry-phase polarisation, 37 runs (40 atoms, 112 k-points, spin-polarised): 76 s to 5.8 min each on 16 vCPUs, summing to 2.0 h.", "HSE06 single point (40 atoms, 16 k-points, spin-polarised): 3.1 min on 16 vCPUs (Intel Xeon).", "HSE06 DFPT permittivity and Born charges with their ground state, stopped by an error, 2 runs (40 atoms, 16 k-points, spin-polarised): 31 to 37 min each on 32 vCPUs (Intel Xeon).", "PBEsol+U single point, 2 runs (40 atoms, 16 k-points, spin-polarised): 44 to 56 s each on 4 vCPUs (AMD EPYC).", "PBEsol+U single point (40 atoms, 80 k-points, spin-polarised): 1.9 min on 16 vCPUs (Intel Xeon).", "PBEsol+U search for the lowest filling of the orbitals (40 atoms, 9 k-points, spin-polarised, light settings): 5.0 min on 16 vCPUs (AMD EPYC).", "PBEsol+U single point with band energies, 3 runs (40 atoms, 80 k-points, spin-polarised): from 86 s (bands at 10 k-points) to 2.3 min (bands at 34 k-points) on 16 vCPUs (Intel Xeon), summing to 6.0 min.", "PBEsol+U DFPT permittivity and Born charges with their ground state (40 atoms, 48 k-points, 432-point k-mesh for the field's response in a reduced basis, spin-polarised): 34 min on 32 vCPUs (Intel Xeon).", "Together these used 128 vCPU-hours."]}}